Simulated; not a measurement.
{"series": "Rh clusters on Ru(0001), with a quarter layer of O in hcp hollows (2×2)", "what_changes": "the number of atoms", "about": "These values are gathered from the members' own records, and the series may have further members that aren't given here. A pair of members is compared in the methods that have both. The methods disagree on it if two put it in opposite orders, each by more than any stated margin, and it's otherwise too close to tell if one is within that margin. Signs are counted likewise. A percentage is null where the mean size is within the margin. Agreement between methods doesn't show that they're right.", "quantities": [{"quantity": "binding of the last atom, against a lone adatom, in eV", "methods_and_checks": ["Slab DFT in our DFT code, on the lowest flat and heaped clusters that a search with learned potentials and DFT found. Each semilocal method relaxed those, and any hybrid's or VASP's values are single points. A positive binding is a gain. One that breaks or much stretches a bond of the slab counts as reacted, and is used only where no other was found, or where most clusters react. A cluster is heaped if an atom sits on top of others, or stands over 1.2 Å above one and clearly further from the slab, so an upright one counts. Any other is called flat, and can be tilted, puckered or even three-dimensional. Either may be a saddle. This method missed our own marks against measurements. In r²SCAN+rVV10, dimers' binding on metals had a median error of 47% (0.09 eV; always guessing the measured median gives 34%), too strong in 6 of 14, with the right sign in 10 of 11 changes over 0.1 eV. Lone atoms' binding, nearly all on metals, had a median error of 26% (0.53 eV; always guessing the measured median gives 15%), too strong in 21 of 26, with the right sign in 48 of 62 changes over 0.1 eV. Whether the flat cluster of six is the lower gave the observed wetting in 50 of 59 pairs, and wrongly said 'wets' in 9 and 'does not wet' in 0, while guessing that metals alone are wetted gets 50. No nitride, silica or passivated face was among these. The search can miss a form's lowest cluster, and the slab, its mesh or a sheet's cell can be too small. A search of twice the effort from another seed, on 25 random pairs whose surface mostly stays intact, ended over 0.1 eV lower for 8 of 129 structures and as much higher for 1 (by at most 1.2 eV, or 11% of that one's binding against free atoms). It found 6 forms that the first hadn't, and missed 3. With a denser mesh (and a metal one layer thicker) or a wider sheet, the binding per atom of 12 clusters of four against free atoms moved by at most 0.09 eV (2%). Heaped less flat moved by at most 0.11 eV (10% of its mean size), but for one case whose new search missed the lowest heap, by 2.0 eV."], "members": [{"member": "2 atoms", "note": "Its own record lists doubts.", "r²SCAN+rVV10": 0.61, "RPBE": 0.55, "PBEsol": 0.68}, {"member": "3 atoms", "note": "A reacted structure lies 0.6 eV lower in r²SCAN+rVV10. Its own record lists doubts.", "r²SCAN+rVV10": 1.02, "RPBE": 0.74, "PBEsol": 0.92}, {"member": "4 atoms", "note": "A reacted structure lies 0.9 eV lower in r²SCAN+rVV10. Its own record lists doubts.", "r²SCAN+rVV10": 0.62, "RPBE": 0.57, "PBEsol": 0.72}, {"member": "5 atoms", "note": "A reacted structure lies 1.0 eV lower in r²SCAN+rVV10. Its own record lists doubts.", "r²SCAN+rVV10": 0.94, "RPBE": 0.74, "PBEsol": 1.16}, {"member": "6 atoms", "note": "A reacted structure lies 1.1 eV lower in r²SCAN+rVV10. Its own record lists doubts.", "r²SCAN+rVV10": 1.19, "RPBE": 1.01, "PBEsol": 1.2}], "agreement": {"margin": 0.05, "all methods": {"on_each_member's_sign": {"agree": 5, "disagree": 0}, "on_each_pair's_order": {"agree": 7, "disagree": 1, "too_close_to_tell": 2}}, "RPBE against r²SCAN+rVV10": {"on_each_member's_sign": {"agree": 5, "disagree": 0}, "on_each_pair's_order": {"agree": 8, "disagree": 0, "too_close_to_tell": 2}, "mean_difference": -0.154, "mean_absolute_difference_as_percent_of_the_mean_size": 17.6, "mean_absolute_difference_in_changes_between_members_as_percent_of_their_mean_size": 38.5}, "PBEsol against r²SCAN+rVV10": {"on_each_member's_sign": {"agree": 5, "disagree": 0}, "on_each_pair's_order": {"agree": 7, "disagree": 1, "too_close_to_tell": 2}, "mean_difference": 0.06, "mean_absolute_difference_as_percent_of_the_mean_size": 11.4, "mean_absolute_difference_in_changes_between_members_as_percent_of_their_mean_size": 46.8}}}, {"quantity": "energy per atom over the bulk metal, in eV", "methods_and_checks": ["Slab DFT in our DFT code, on the lowest flat and heaped clusters that a search with learned potentials and DFT found. Each semilocal method relaxed those, and any hybrid's or VASP's values are single points. A positive binding is a gain. One that breaks or much stretches a bond of the slab counts as reacted, and is used only where no other was found, or where most clusters react. A cluster is heaped if an atom sits on top of others, or stands over 1.2 Å above one and clearly further from the slab, so an upright one counts. Any other is called flat, and can be tilted, puckered or even three-dimensional. Either may be a saddle. This method missed our own marks against measurements. In r²SCAN+rVV10, dimers' binding on metals had a median error of 47% (0.09 eV; always guessing the measured median gives 34%), too strong in 6 of 14, with the right sign in 10 of 11 changes over 0.1 eV. Lone atoms' binding, nearly all on metals, had a median error of 26% (0.53 eV; always guessing the measured median gives 15%), too strong in 21 of 26, with the right sign in 48 of 62 changes over 0.1 eV. Whether the flat cluster of six is the lower gave the observed wetting in 50 of 59 pairs, and wrongly said 'wets' in 9 and 'does not wet' in 0, while guessing that metals alone are wetted gets 50. No nitride, silica or passivated face was among these. The search can miss a form's lowest cluster, and the slab, its mesh or a sheet's cell can be too small. A search of twice the effort from another seed, on 25 random pairs whose surface mostly stays intact, ended over 0.1 eV lower for 8 of 129 structures and as much higher for 1 (by at most 1.2 eV, or 11% of that one's binding against free atoms). It found 6 forms that the first hadn't, and missed 3. With a denser mesh (and a metal one layer thicker) or a wider sheet, the binding per atom of 12 clusters of four against free atoms moved by at most 0.09 eV (2%). Heaped less flat moved by at most 0.11 eV (10% of its mean size), but for one case whose new search missed the lowest heap, by 2.0 eV."], "members": [{"member": "2 atoms", "note": "Its own record lists doubts.", "r²SCAN+rVV10": 1.42, "RPBE": 1.23, "PBEsol": 1.47}, {"member": "3 atoms", "note": "A reacted structure lies 0.6 eV lower in r²SCAN+rVV10. Its own record lists doubts.", "r²SCAN+rVV10": 1.19, "RPBE": 1.07, "PBEsol": 1.27}, {"member": "4 atoms", "note": "A reacted structure lies 0.9 eV lower in r²SCAN+rVV10. Its own record lists doubts.", "r²SCAN+rVV10": 1.17, "RPBE": 1.04, "PBEsol": 1.23}, {"member": "5 atoms", "note": "A reacted structure lies 1.0 eV lower in r²SCAN+rVV10. Its own record lists doubts.", "r²SCAN+rVV10": 1.09, "RPBE": 0.98, "PBEsol": 1.11}, {"member": "6 atoms", "note": "A reacted structure lies 1.1 eV lower in r²SCAN+rVV10. Its own record lists doubts.", "r²SCAN+rVV10": 1.0, "RPBE": 0.9, "PBEsol": 1.03}], "agreement": {"margin": 0.04, "all methods": {"on_each_member's_sign": {"agree": 5, "disagree": 0}, "on_each_pair's_order": {"agree": 9, "disagree": 0, "too_close_to_tell": 1}}, "RPBE against r²SCAN+rVV10": {"on_each_member's_sign": {"agree": 5, "disagree": 0}, "on_each_pair's_order": {"agree": 9, "disagree": 0, "too_close_to_tell": 1}, "mean_difference": -0.13, "mean_absolute_difference_as_percent_of_the_mean_size": 11.1, "mean_absolute_difference_in_changes_between_members_as_percent_of_their_mean_size": 21.3}, "PBEsol against r²SCAN+rVV10": {"on_each_member's_sign": {"agree": 5, "disagree": 0}, "on_each_pair's_order": {"agree": 9, "disagree": 0, "too_close_to_tell": 1}, "mean_difference": 0.048, "mean_absolute_difference_as_percent_of_the_mean_size": 4.1, "mean_absolute_difference_in_changes_between_members_as_percent_of_their_mean_size": 16.0}}}, {"quantity": "heaped less flat, for the whole cluster (positive if flat is lower), in eV", "methods_and_checks": ["Slab DFT in our DFT code, on the lowest flat and heaped clusters that a search with learned potentials and DFT found. Each semilocal method relaxed those, and any hybrid's or VASP's values are single points. A positive binding is a gain. One that breaks or much stretches a bond of the slab counts as reacted, and is used only where no other was found, or where most clusters react. A cluster is heaped if an atom sits on top of others, or stands over 1.2 Å above one and clearly further from the slab, so an upright one counts. Any other is called flat, and can be tilted, puckered or even three-dimensional. Either may be a saddle. This method missed our own marks against measurements. In r²SCAN+rVV10, dimers' binding on metals had a median error of 47% (0.09 eV; always guessing the measured median gives 34%), too strong in 6 of 14, with the right sign in 10 of 11 changes over 0.1 eV. Lone atoms' binding, nearly all on metals, had a median error of 26% (0.53 eV; always guessing the measured median gives 15%), too strong in 21 of 26, with the right sign in 48 of 62 changes over 0.1 eV. Whether the flat cluster of six is the lower gave the observed wetting in 50 of 59 pairs, and wrongly said 'wets' in 9 and 'does not wet' in 0, while guessing that metals alone are wetted gets 50. No nitride, silica or passivated face was among these. The search can miss a form's lowest cluster, and the slab, its mesh or a sheet's cell can be too small. A search of twice the effort from another seed, on 25 random pairs whose surface mostly stays intact, ended over 0.1 eV lower for 8 of 129 structures and as much higher for 1 (by at most 1.2 eV, or 11% of that one's binding against free atoms). It found 6 forms that the first hadn't, and missed 3. With a denser mesh (and a metal one layer thicker) or a wider sheet, the binding per atom of 12 clusters of four against free atoms moved by at most 0.09 eV (2%). Heaped less flat moved by at most 0.11 eV (10% of its mean size), but for one case whose new search missed the lowest heap, by 2.0 eV."], "members": [{"member": "3 atoms", "note": "A reacted structure lies 0.6 eV lower in r²SCAN+rVV10. Its own record lists doubts.", "r²SCAN+rVV10": 2.13, "RPBE": 1.57, "PBEsol": 2.09}, {"member": "4 atoms", "note": "A reacted structure lies 0.9 eV lower in r²SCAN+rVV10. Its own record lists doubts.", "r²SCAN+rVV10": 0.89, "RPBE": 0.46, "PBEsol": 0.67}, {"member": "5 atoms", "note": "A reacted structure lies 1.0 eV lower in r²SCAN+rVV10. Its own record lists doubts.", "r²SCAN+rVV10": 1.12, "PBEsol": 1.09}, {"member": "6 atoms", "note": "A reacted structure lies 1.1 eV lower in r²SCAN+rVV10. Its own record lists doubts.", "r²SCAN+rVV10": 1.22, "RPBE": 0.91, "PBEsol": 1.2}], "agreement": {"margin": 0.05, "all methods": {"on_each_member's_sign": {"agree": 4, "disagree": 0}, "on_each_pair's_order": {"agree": 6, "disagree": 0}}, "PBEsol against r²SCAN+rVV10": {"on_each_member's_sign": {"agree": 4, "disagree": 0}, "on_each_pair's_order": {"agree": 6, "disagree": 0}, "mean_difference": -0.0775, "mean_absolute_difference_as_percent_of_the_mean_size": 5.8, "mean_absolute_difference_in_changes_between_members_as_percent_of_their_mean_size": 16.0}, "RPBE against r²SCAN+rVV10": {"on_each_member's_sign": {"agree": 3, "disagree": 0}, "on_each_pair's_order": {"agree": 3, "disagree": 0}, "mean_difference": -0.433, "mean_absolute_difference_as_percent_of_the_mean_size": 30.7, "mean_absolute_difference_in_changes_between_members_as_percent_of_their_mean_size": 20.2}}}]}